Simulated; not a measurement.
{"series": "Diffusion of Ru along the Σ9 (114)[1-10] symmetric tilt boundary of metals", "what_changes": "the host", "about": "These values are gathered from the members' own records, and the series may have further members that aren't given here. A pair of members is compared in the methods that have both. The methods disagree on it if two put it in opposite orders, each by more than any stated margin, and it's otherwise too close to tell if one is within that margin. Signs are counted likewise. A percentage is null where the mean size is within the margin. Agreement between methods doesn't show that they're right.", "quantities": [{"quantity": "activation energy in the easiest direction, in eV", "methods_and_checks": ["r²SCAN forms and saddles in the DFT code, from a learned potential's search, with the other methods as single points on those structures, scaled to their own lattices. They're at 0 K, with one defect in a small periodic cell. Each activation energy counts from the lowest state in its own cell, so a boundary that binds the mover can have a higher one than the crystal and still carry more. H, B, C, N and O were made to travel only as interstitials. This sort missed its lab check, of activation energies in metals. Differences between guests in one metal were off by 0.41 eV, or 148% of their measured size. Differences between metals' self-diffusion were off by 0.50 eV, or 54% of their measured size. Most guests' measurements are of the triple product, which includes segregation, and were compared with the route's top over the guest in the perfect crystal. The median of three of our higher-energy boundaries stood for a polycrystal. Each was taken in its easiest direction, though a real polycrystal needs the harder ones too."], "members": [{"member": "Cu (fcc)", "r²SCAN": 1.79, "PBEsol": 1.89, "RPBE": 1.49}, {"member": "Mo (bcc)", "r²SCAN": 2.14, "PBEsol": 2.11, "RPBE": 1.99}, {"member": "Rh (fcc)", "r²SCAN": 2.61, "PBEsol": 2.85, "RPBE": 2.4}, {"member": "W (bcc)", "r²SCAN": 2.63, "PBEsol": 2.56, "RPBE": 2.46}, {"member": "Ir (fcc)", "r²SCAN": 2.7, "PBEsol": 2.91, "RPBE": 2.46}], "agreement": {"margin": 0.05, "all methods": {"on_each_member's_sign": {"agree": 5, "disagree": 0}, "on_each_pair's_order": {"agree": 8, "disagree": 1, "too_close_to_tell": 1}}, "PBEsol against r²SCAN": {"on_each_member's_sign": {"agree": 5, "disagree": 0}, "on_each_pair's_order": {"agree": 9, "disagree": 0, "too_close_to_tell": 1}, "mean_difference": 0.09, "mean_absolute_difference_as_percent_of_the_mean_size": 5.5, "mean_absolute_difference_in_changes_between_members_as_percent_of_their_mean_size": 37.2}, "RPBE against r²SCAN": {"on_each_member's_sign": {"agree": 5, "disagree": 0}, "on_each_pair's_order": {"agree": 8, "disagree": 0, "too_close_to_tell": 2}, "mean_difference": -0.214, "mean_absolute_difference_as_percent_of_the_mean_size": 9.0, "mean_absolute_difference_in_changes_between_members_as_percent_of_their_mean_size": 16.0}}}, {"quantity": "segregation energy of the lowest state, in eV (negative where it's bound)", "methods_and_checks": ["r²SCAN forms and saddles in the DFT code, from a learned potential's search, with the other methods as single points on those structures, scaled to their own lattices. They're at 0 K, with one defect in a small periodic cell. Each activation energy counts from the lowest state in its own cell, so a boundary that binds the mover can have a higher one than the crystal and still carry more. H, B, C, N and O were made to travel only as interstitials. This sort missed its lab check, of activation energies in metals. Differences between guests in one metal were off by 0.41 eV, or 148% of their measured size. Differences between metals' self-diffusion were off by 0.50 eV, or 54% of their measured size. Most guests' measurements are of the triple product, which includes segregation, and were compared with the route's top over the guest in the perfect crystal. The median of three of our higher-energy boundaries stood for a polycrystal. Each was taken in its easiest direction, though a real polycrystal needs the harder ones too."], "members": [{"member": "Cu (fcc)", "r²SCAN": -0.22, "PBEsol": -0.22, "RPBE": -0.11}, {"member": "Mo (bcc)", "r²SCAN": -1.17, "PBEsol": -1.12, "RPBE": -1.06}, {"member": "Rh (fcc)", "note": "For Ru in place of Rh, with one Rh vacancy, in the perfect crystal: the final single point at its highest point in any direction is magnetic, which lowers it by 0.15 eV in r²SCAN, and it wasn't relaxed in that state.", "r²SCAN": -0.06, "PBEsol": -0.06, "RPBE": -0.04}, {"member": "W (bcc)", "r²SCAN": -1.51, "PBEsol": -1.42, "RPBE": -1.37}, {"member": "Ir (fcc)", "note": "For Ru in place of Ir, with one Ir vacancy, in the perfect crystal: the final single point at its highest point in any direction is magnetic, which lowers it by 0.11 eV in r²SCAN, and it wasn't relaxed in that state.", "r²SCAN": -0.02, "PBEsol": -0.02, "RPBE": -0.02}], "agreement": {"margin": 0.05, "all methods": {"on_each_member's_sign": {"agree": 3, "disagree": 0, "too_close_to_tell": 2}, "on_each_pair's_order": {"agree": 9, "disagree": 0, "too_close_to_tell": 1}}, "PBEsol against r²SCAN": {"on_each_member's_sign": {"agree": 4, "disagree": 0, "too_close_to_tell": 1}, "on_each_pair's_order": {"agree": 9, "disagree": 0, "too_close_to_tell": 1}, "mean_difference": 0.028, "mean_absolute_difference_as_percent_of_the_mean_size": 4.7, "mean_absolute_difference_in_changes_between_members_as_percent_of_their_mean_size": 5.6}, "RPBE against r²SCAN": {"on_each_member's_sign": {"agree": 3, "disagree": 0, "too_close_to_tell": 2}, "on_each_pair's_order": {"agree": 9, "disagree": 0, "too_close_to_tell": 1}, "mean_difference": 0.076, "mean_absolute_difference_as_percent_of_the_mean_size": 12.8, "mean_absolute_difference_in_changes_between_members_as_percent_of_their_mean_size": 9.0}}}, {"quantity": "activation energy in the easiest direction less the perfect crystal's, in eV", "methods_and_checks": ["r²SCAN forms and saddles in the DFT code, from a learned potential's search, with the other methods as single points on those structures, scaled to their own lattices. They're at 0 K, with one defect in a small periodic cell. Each activation energy counts from the lowest state in its own cell, so a boundary that binds the mover can have a higher one than the crystal and still carry more. H, B, C, N and O were made to travel only as interstitials. This sort missed its lab check, of activation energies in metals. Differences between guests in one metal were off by 0.41 eV, or 148% of their measured size. Differences between metals' self-diffusion were off by 0.50 eV, or 54% of their measured size. Most guests' measurements are of the triple product, which includes segregation, and were compared with the route's top over the guest in the perfect crystal. The median of three of our higher-energy boundaries stood for a polycrystal. Each was taken in its easiest direction, though a real polycrystal needs the harder ones too."], "members": [{"member": "Cu (fcc)", "r²SCAN": -0.6, "PBEsol": -0.67, "RPBE": -0.71}, {"member": "Mo (bcc)", "r²SCAN": -1.78, "PBEsol": -1.64, "RPBE": -1.5}, {"member": "Rh (fcc)", "note": "For Ru in place of Rh, with one Rh vacancy, in the perfect crystal: the final single point at its highest point in any direction is magnetic, which lowers it by 0.15 eV in r²SCAN, and it wasn't relaxed in that state.", "r²SCAN": -1.31, "PBEsol": -1.59, "RPBE": -1.35}, {"member": "W (bcc)", "r²SCAN": -2.22, "PBEsol": -1.99, "RPBE": -1.84}, {"member": "Ir (fcc)", "note": "For Ru in place of Ir, with one Ir vacancy, in the perfect crystal: the final single point at its highest point in any direction is magnetic, which lowers it by 0.11 eV in r²SCAN, and it wasn't relaxed in that state.", "r²SCAN": -1.72, "PBEsol": -1.99, "RPBE": -1.79}], "agreement": {"margin": 0.05, "all methods": {"on_each_member's_sign": {"agree": 5, "disagree": 0}, "on_each_pair's_order": {"agree": 7, "disagree": 1, "too_close_to_tell": 2}}, "PBEsol against r²SCAN": {"on_each_member's_sign": {"agree": 5, "disagree": 0}, "on_each_pair's_order": {"agree": 7, "disagree": 1, "too_close_to_tell": 2}, "mean_difference": -0.05, "mean_absolute_difference_as_percent_of_the_mean_size": 13.0, "mean_absolute_difference_in_changes_between_members_as_percent_of_their_mean_size": 38.5}, "RPBE against r²SCAN": {"on_each_member's_sign": {"agree": 5, "disagree": 0}, "on_each_pair's_order": {"agree": 8, "disagree": 1, "too_close_to_tell": 1}, "mean_difference": 0.088, "mean_absolute_difference_as_percent_of_the_mean_size": 11.5, "mean_absolute_difference_in_changes_between_members_as_percent_of_their_mean_size": 35.8}}}, {"quantity": "activation energy of that mover's dilute flux in the easiest direction less the perfect crystal's, in eV (with the segregation energy counted)", "methods_and_checks": ["r²SCAN forms and saddles in the DFT code, from a learned potential's search, with the other methods as single points on those structures, scaled to their own lattices. They're at 0 K, with one defect in a small periodic cell. Each activation energy counts from the lowest state in its own cell, so a boundary that binds the mover can have a higher one than the crystal and still carry more. H, B, C, N and O were made to travel only as interstitials. This sort missed its lab check, of activation energies in metals. Differences between guests in one metal were off by 0.41 eV, or 148% of their measured size. Differences between metals' self-diffusion were off by 0.50 eV, or 54% of their measured size. Most guests' measurements are of the triple product, which includes segregation, and were compared with the route's top over the guest in the perfect crystal. The median of three of our higher-energy boundaries stood for a polycrystal. Each was taken in its easiest direction, though a real polycrystal needs the harder ones too."], "members": [{"member": "Cu (fcc)", "r²SCAN": -0.82, "PBEsol": -0.89, "RPBE": -0.82}, {"member": "Mo (bcc)", "r²SCAN": -2.95, "PBEsol": -2.76, "RPBE": -2.57}, {"member": "Rh (fcc)", "note": "For Ru in place of Rh, with one Rh vacancy, in the perfect crystal: the final single point at its highest point in any direction is magnetic, which lowers it by 0.15 eV in r²SCAN, and it wasn't relaxed in that state.", "r²SCAN": -1.36, "PBEsol": -1.64, "RPBE": -1.39}, {"member": "W (bcc)", "r²SCAN": -3.73, "PBEsol": -3.41, "RPBE": -3.21}, {"member": "Ir (fcc)", "note": "For Ru in place of Ir, with one Ir vacancy, in the perfect crystal: the final single point at its highest point in any direction is magnetic, which lowers it by 0.11 eV in r²SCAN, and it wasn't relaxed in that state.", "r²SCAN": -1.73, "PBEsol": -2.01, "RPBE": -1.81}], "agreement": {"margin": 0.05, "all methods": {"on_each_member's_sign": {"agree": 5, "disagree": 0}, "on_each_pair's_order": {"agree": 10, "disagree": 0}}, "PBEsol against r²SCAN": {"on_each_member's_sign": {"agree": 5, "disagree": 0}, "on_each_pair's_order": {"agree": 10, "disagree": 0}, "mean_difference": -0.024, "mean_absolute_difference_as_percent_of_the_mean_size": 10.8, "mean_absolute_difference_in_changes_between_members_as_percent_of_their_mean_size": 22.5}, "RPBE against r²SCAN": {"on_each_member's_sign": {"agree": 5, "disagree": 0}, "on_each_pair's_order": {"agree": 10, "disagree": 0}, "mean_difference": 0.158, "mean_absolute_difference_as_percent_of_the_mean_size": 9.5, "mean_absolute_difference_in_changes_between_members_as_percent_of_their_mean_size": 21.7}}}]}